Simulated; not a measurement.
{"reaction": "Ta((CH3)3CN)(N(CH3)2)3 + H → Ta((CH3)3CN)(CH3NCH2)(N(CH3)2)2 + H2", "what": "Abstraction in the gas: H takes H from C.", "abbreviations": {"(CH3)3CN": "tert-butylimido, bound by N"}, "about": "One reaction of two uncharged molecules in the gas. The first is a precursor for atomic layer or chemical vapour deposition, a fragment of one or the product of its earlier exchanges, and the other a co-reactant, etchant, by-product or radical that it may meet. Such reactions run where doses overlap, and are only analogues of those on a surface. The reaction was listed by rule, so the same pair may react faster in another way, and its molecules may never have been made. Each is taken as a monomer, though some, such as BH3 and many of Al's, dimerise. Formulas show which atoms are joined, and no multiple bonds.", "method": {"program": "PySCF 2.15.1, in Gaussian basis sets with density fitting. Elements beyond Kr have scalar-relativistic core potentials, and lighter ones no relativity.", "search": "The learned potential OrbMol-v2 searched each molecule's shapes, conformers and spins. It sought the path from random guesses with the bonds half made, and by drawing the free molecules together, and followed each saddle down on both sides. Isomers of one complex are taken to interconvert freely.", "structures": "The lowest few forms of each molecule and the lowest path's saddles were relaxed in ωB97X-D3(BJ), in def2-TZVP with def2-SVP on C and H. So were that path's intermediates, and the reactants' complex and the deepest one where the potential binds them by over 34 kJ/mol, in one whole spin. That functional also gave the harmonic vibrations (by finite differences), the dipoles, the Mayer bond orders and the Hirshfeld charges, whose free atoms are spherical, spin-restricted Hartree–Fock ones.", "energies": "Single points on those structures in def2-TZVPD, with no counterpoise correction. ωB97M-V is the main method, and each molecule has the spin that is lowest in it. Open shells are unrestricted, and so is a singlet saddle, pair's complex or molecule with a partly filled d shell, where ωB97X-D3(BJ) finds that lower. Those states were tested for stability only in that functional, from which the others start. The d⁰ molecules of Cr, Ru and Os were tested too, unless a doubt says otherwise, but are taken as open shells only where all four functionals prefer that by 8 kJ/mol or more, since exact exchange favours it. Other singlet molecules are restricted and untested. r²SCAN has no exact exchange, and usually puts barriers too low. Spin–orbit coupling is left out, but for the levels of free O, OH and halogen atoms, which are from separate first-order PBE0 runs in our DFT code.", "thermal_terms": "Ideal gases at 1 bar, of rigid rotors with unscaled harmonic vibrations, each in one conformer. The entropy of modes under about 100 cm⁻¹ is damped by Grimme's formula. All the methods share these terms.", "rates": "Transition-state theory from the free reactants over each saddle, with Eckart's tunnelling. That is in series with their meeting, as hard spheres 5 Å across, and with the products' parting, by detailed balance with such a meeting (or for a single product, with its falling apart at kT/h). They're forward rates, in the limit of high pressure, with any complex in a steady state. An error of 10 kJ/mol changes one eightfold at 300 °C. The shared entropies' error can be tenfold too, and isn't in the spread."}, "known_errors": ["Against measurements on small molecules, ωB97M-V missed three of our five marks. Its reaction enthalpies are off by 7 kJ/mol on average (8%) in 27 cases with no transition metal, which passed, and by 20 (24%) in 14 with one, which missed. Its 16 rates of abstraction are off threefold on average, which passed. Its 12 other rates are off twentyfold, and their changes between like cases by 106%, which missed. The worst are its only two of transition metals: Ti(NMe2)4 with NH3 is ten million times too slow, for no known reason, and Fe(CO)4 with H2, which changes spin, 20,000 times too fast. Its 20 activation energies are off by 7 kJ/mol (42%), which missed. In that order CCSD(T), which lacks that Ti case, is off by 6%, 16%, elevenfold, eightfold and 21%. Four more cases have no calculated rate. Nearly all the rates are of silanes and germanes, and none is of Mo, W, Ru, Rh or Ir, nor of an exchange between centres, a silylation, an addition to an oxo or a transfer of O.", "In 47 random cases with a rate, most of them small, a separate search from other random starts gave one over ten times higher in 1 (2%), by 300,000 times, and over ten times lower in 2.", "DFT refines only the potential's lowest saddle for a stage, unless that fails. "], "molecules": {"Ta((CH3)3CN)(N(CH3)2)3": {"spin": "singlet", "reacting_bonds": ["C–H 1.10 Å, order 0.95"], "charges_e": ["Ta +0.67", "C -0.07"], "dipole_D": 1.52, "symmetry_number": 3}, "H": {"spin": "doublet", "dipole_D": 0.0, "symmetry_number": 1}, "Ta((CH3)3CN)(CH3NCH2)(N(CH3)2)2": {"spin": "doublet", "charges_e": ["Ta +0.68"], "dipole_D": 0.86, "symmetry_number": 1}, "H2": {"spin": "singlet", "reacting_bonds": ["H–H 0.76 Å, order 1.00"], "dipole_D": 0.0, "symmetry_number": 2}}, "reaction_enthalpy_at_298_K_kJ_mol": {"ωB97M-V": -58.1, "PW6B95-D3(BJ)": -63.7, "PBE0-D3(BJ)": -54.7, "r²SCAN-D4": -72.6, "range": "17.9 kJ/mol, 29% of their mean size", "signs": "agree"}, "of_which_zero_point_kJ_mol": -10.8, "reaction_entropy_at_298_K_J_mol_K": 36.4, "ωB97M-V_reaction_free_energy_at_1_bar_kJ_mol": {"100 °C": -71.7, "200 °C": -75.5, "300 °C": -79.5, "400 °C": -83.5}, "paths": [{"whole_spin": "doublet", "tries": 224, "path": "The lowest found. A lower one may exist.", "stages": [{"saddle_between": "the reactants' complex and the products' complex, by descents on the potential, whose saddle is like this one", "imaginary_mode_cm-1": "1140i", "enthalpy_over_the_free_reactants_at_298_K_kJ_mol": {"ωB97M-V": 15.5, "PW6B95-D3(BJ)": 5.1, "PBE0-D3(BJ)": -0.1, "r²SCAN-D4": -17.5, "range": "33.0 kJ/mol, 346% of their mean size", "signs": "differ"}, "of_which_zero_point_kJ_mol": -6.1, "entropy_at_298_K_J_mol_K": -81.3, "parting": ["C–H 1.26 Å, order 0.62"], "forming": ["H–H 1.07 Å, order 0.34"], "charge_on_the_first_reactants_atoms_e": 0.07, "spin_on_them": 0.49, "structure_Å": "Ta 0.00 0.00 0.00; C -1.91 1.06 -3.39; H -2.78 0.80 -2.76; H -2.26 1.71 -4.20; H -1.51 0.14 -3.82; C -0.83 1.76 -2.54; C -1.40 3.05 -1.93; H -0.64 3.53 -1.29; H -2.27 2.82 -1.30; H -1.71 3.76 -2.71; C 0.38 2.09 -3.42; H 0.80 1.17 -3.85; H 0.10 2.77 -4.25; H 1.16 2.58 -2.82; N -0.41 0.87 -1.49; C 2.33 -1.47 0.90; H 1.53 -1.64 1.64; H 3.21 -1.08 1.45; H 2.59 -2.46 0.48; N 1.90 -0.55 -0.14; C 2.90 -0.32 -1.16; H 3.81 0.12 -0.73; H 3.18 -1.26 -1.66; H 2.50 0.37 -1.92; C -1.30 -2.34 1.31; H -2.30 -2.74 1.55; H -0.89 -1.80 2.17; H -0.59 -3.37 1.22; N -1.25 -1.59 0.11; C -1.99 -2.20 -0.98; H -1.58 -3.19 -1.24; H -1.94 -1.56 -1.88; H -3.06 -2.34 -0.71; C 0.72 1.44 2.65; H 0.99 2.51 2.63; H 0.35 1.21 3.68; H 1.64 0.86 2.49; N -0.27 1.11 1.65; C -1.51 1.86 1.81; H -1.34 2.95 1.72; H -1.98 1.66 2.79; H -2.23 1.57 1.03; H 0.06 -4.22 1.10"}], "lowest_complexes_found": [{"what": "the reactants' complex", "enthalpy_over_the_free_reactants_at_298_K_kJ_mol": {"ωB97M-V": -36.1, "PW6B95-D3(BJ)": -42.2, "PBE0-D3(BJ)": -39.0, "r²SCAN-D4": -59.1, "range": "23.0 kJ/mol, 52% of their mean size", "signs": "agree"}, "entropy_at_298_K_J_mol_K": -91.6, "parting": ["C–H 1.10 Å, order 0.94"], "forming": ["H–H 2.83 Å, order 0.00"], "other_bonds_between_the_two": ["Ta–H 1.88 Å, order 0.81"], "charge_on_the_first_reactants_atoms_e": 0.12, "spin_on_them": 0.86}]}], "rates": {"°C": [100, 200, 300, 400], "log10_rate_constant_cm3_per_molecule_and_s": {"ωB97M-V": [-12.5, -12.0, -11.7, -11.4], "PW6B95-D3(BJ)": [-11.1, -10.9, -10.7, -10.6], "PBE0-D3(BJ)": [-10.5, -10.4, -10.3, -10.2], "r²SCAN-D4": [-8.8, -8.9, -9.0, -9.1], "range": [3.7, 3.1, 2.7, 2.3]}, "ωB97M-V_log10_chance_per_collision": [-3.8, -3.4, -3.1, -2.8], "ωB97M-V_limited_at_300_°C_by": "a saddle", "ωB97M-V_tunnelling_factor_at_the_highest_saddle": [2.3, 1.7, 1.4, 1.3]}, "run_times": ["search over shapes, conformers and spins, with the learned potential OrbMol-v2, 2 runs (41 to 42 atoms): 234 to 318 s each on 16 vCPUs (AMD EPYC).", "ωB97X-D3(BJ) relaxations and vibrations, and single points in four functionals, in PySCF, 2 runs (41 to 42 atoms): 6,239 to 7,902 s each on 32 vCPUs (AMD EPYC).", "ωB97X-D3(BJ) relaxations and vibrations, and single points in four functionals, in PySCF, 2 runs (1 to 2 atoms): 3 to 8 s each on 4 vCPUs (AMD EPYC).", "search over shapes, conformers and spins, with the learned potential OrbMol-v2 (2 atoms): 12 s on 4 vCPUs (Intel Xeon).", "search for a reaction's path, with the learned potential OrbMol-v2 (43 atoms): 1,080 s on 16 vCPUs (Intel Xeon).", "ωB97X-D3(BJ) saddle search and vibrations, and single points in four functionals, in PySCF (43 atoms): 10,410 s on 32 vCPUs (Intel Xeon).", "ωB97X-D3(BJ) relaxation of a complex, its vibrations, and single points in four functionals, in PySCF (43 atoms): 8,827 s on 32 vCPUs (AMD EPYC).", "search for a reaction's path, with the learned potential OrbMol-v2 (43 atoms): 1,496 s on 32 vCPUs (Intel Xeon)."]}